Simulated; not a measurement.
{"formula": "Y2PtGe3", "space_group": "Fmmm", "property": "Bader charges", "method": {"name": "r²SCAN, with Bader's analysis of the density", "program": "our DFT code", "known_error": "In our tests on over 100 crystals, our DFT code's and VASP's mean charges of an element differed by 0.01 e in the median, and by about 0.3 e at most, in perchlorates, where our DFT code's match a calculation with all the electrons."}, "notes": ["Sites are numbered by element in the order of the structure's list, and are given only where an element's atoms differ by 0.05 e or more.", "A Bader charge is not an oxidation state: in a salt it's usually smaller, and in an alloy it also counts how the atoms share the space.", "Our own script averages the atoms' charges, and gives any maximum of the density on a bond between two like atoms of a non-metal or metalloid to those atoms.", "Electrons between the atoms, as in an electride, count as an atom's unless the density has a maximum there.", "The values leave out spin–orbit coupling."], "values": {"mean_charges_e": {"Y": 1.75, "Pt": -1.58, "Ge": -0.64}, "charges_of_unlike_sites_e": {"Y1": 1.79, "Y2": 1.71}, "mean_basin_volumes_Å3": {"Y": 16.0, "Pt": 26.9, "Ge": 21.8}}, "structure": {"cell": {"a": 8.345, "b": 8.22, "c": 14.481}, "sites": [["Y", "8f", 0.25, 0.25, 0.25], ["Y", "8h", 0, 0.2514, 0], ["Pt", "8i", 0, 0, 0.1673], ["Ge", "8i", 0, 0, 0.3331], ["Ge", "16n", 0.2482, 0, 0.0837]], "relaxed_in": "r²SCAN", "starting_structure": "a guess, made by putting other elements into a known structure and scaling its cell"}, "ground_state": {"method": "r²SCAN", "program": "our DFT code", "energy_above_hull_meV_per_atom": 4, "magnetic_order": "none"}, "run_times": {"this_property": ["Our DFT code, r²SCAN single point with Bader charges (12 atoms, 360 k-points): 9 s on 16 vCPUs (AMD EPYC)."]}}